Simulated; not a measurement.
{"material": "Fm-3m HfO₂(111) on Fm-3m ZrO₂(111)", "family": "junctions of semiconductors and insulators", "design": {"substrate": "ZrO2 Fm-3m", "film": "HfO2 Fm-3m", "fit": 1}, "method": "One abrupt interface between two stoichiometric slabs in vacuum, at 0 K, with the film strained to the substrate. Indices are on the axes of each space group's standard setting. Each crystal was relaxed beforehand in r²SCAN+rVV10 in VASP. The learned potential PET-MAD ranked its faces and endings, and with D3 chose the arrangement, and but for magnetic metals and some other magnets set the film's thinning and inner displacements and each slab's far face, which DFT holds as they are. r²SCAN+rVV10 in our DFT code (PAW, 480 eV, dipole correction) relaxed up to 6 Å on each side of the interface, and the same atoms of each slab alone, for up to three pairs of endings. The values are those of the pair with the highest work of separation less the cost of its two cuts, which is the potential's less what the bare slabs gain in DFT. Band edges are those of the unstrained bulk crystals in HSE06, plus any spin–orbit shift from r²SCAN in VASP, lined up by the atoms' potentials in each slab's middle, and followed to the interface along any field there.", "check_against_measurements": {"summary": "The valence offsets were compared with published measurements on 103 pairs, whatever face was measured, and the conduction offsets on 40, many of them derived from measured gaps. They were 0.91 and 0.93 eV off (root mean square). Half of the valence offsets were within 0.38 eV, but 19 missed by over 1 eV, and the worst by 3.9 eV. Sorted afterwards, those with a face that is said to be made neutral by a partly filled plane, or with a warning of a field, did no better than predicting no change, and those with a gap of over 6 eV were about 1.2 eV off. The work and the dipole are unchecked. About a fifth of the library was added after this comparison: most of its magnets, ordered alloys and semimetals, every crystal of over 24 atoms, and those with Pr, Nd or a noble gas.", "properties": {"valence offset": {"bar": "missed, with a mean error in a change of 0.92 eV, against a bar of 0.35 and 1.76 for predicting no change", "least_change_taken_as_resolved": "0.95 eV"}, "conduction offset": {"bar": "missed, with a mean error in a change of 0.70 eV, against a bar of 0.35 and 1.42 for predicting no change", "least_change_taken_as_resolved": "0.95 eV"}}}, "known_limit": "Our DFT code often warns that a k-mesh, which is shifted off Γ, lacks the crystal's symmetry. For 107 bulk crystals with that warning, the HSE06 gaps were within 0.1 eV of VASP's. Its effect on the slabs is untested.", "warnings": ["Nothing tests how far the two crystals would react in time, or whether this interface could be grown. Other faces, endings or oxygen contents can give very different values."], "substrate": {"formula": "ZrO2", "space_group": "Fm-3m", "lattice_lengths_A": [5.081, 5.081, 5.081], "face": "(111)", "cells_in_the_ending": 1, "outer_planes_before_relaxing": "O, Zr at 0.7 Å, O at 1.5 Å, O at 2.9 Å", "on_the_relaxed_bare_face": "each element's outermost atom lies at a depth of 0.0 Å for O and 0.8 Å for Zr", "hse06_gap_eV": 5.0, "r2scan_rvv10_gap_without_spin_orbit_coupling_eV": 3.89, "spin_orbit_coupling_included": true, "bare_ionisation_energy_eV": 7.88, "bare_electron_affinity_eV": 2.89}, "film": {"formula": "HfO2", "space_group": "Fm-3m", "lattice_lengths_A": [5.038, 5.038, 5.038], "face": "(111)", "cells_in_the_ending": 1, "outer_planes_before_relaxing": "O, Hf at 0.7 Å, O at 1.5 Å, O at 2.9 Å", "on_the_relaxed_bare_face": "each element's outermost atom lies at a depth of 0.0 Å for O and 0.8 Å for Hf", "note": "The lattice lengths are the unstrained crystal's, and the bare levels the strained film's.", "hse06_gap_eV": 5.43, "r2scan_rvv10_gap_without_spin_orbit_coupling_eV": 4.29, "spin_orbit_coupling_included": true, "bare_ionisation_energy_eV": 7.81, "bare_electron_affinity_eV": 2.38}, "fit": "1 cell of HfO₂(111) on 1 of ZrO₂(111), with [01-1] along [10-1], in 11.2 Å² and 42 atoms; the film is strained by +0.9% and +0.9% in the plane and −0.9% along its normal", "values": {"valence_offset_eV": 0.28, "conduction_offset_eV": 0.72, "work_of_separation_J_per_m2": 2.68, "shortest_distance_across_A": 2.17, "interface_dipole_eV": 0.21, "alignment": "staggered (type II), with the lower conduction edge in ZrO₂ and the higher valence edge in HfO₂"}, "standard_errors": {}, "definitions": {"valence_offset_eV": "The film's valence edge less the substrate's.", "conduction_offset_eV": "The film's conduction edge less the substrate's.", "work_of_separation_J_per_m2": "The energy to part the interface into two relaxed slabs, with the film still strained.", "shortest_distance_across_A": "The shortest distance between an atom of the substrate and one of the film.", "interface_dipole_eV": "How far joining raises the film's levels against the substrate's, from where a common vacuum level puts them."}, "search": ["the learned potential PET-MAD, with D3's dispersion, relaxed 32 placings, and has a work of separation of 2.67 J/m² for this one", "ZrO₂ ends, before relaxing and in one cell of its face, in O, Zr at 0.7 Å, O at 1.5 Å, O at 2.9 Å", "HfO₂ ends, before relaxing and in one cell of its face, in O, Hf at 0.7 Å, O at 1.5 Å, O at 2.9 Å"], "other_endings": [], "bonding": "shortest distance across 2.17 Å (Hf–O, the film's atom first); contacts within 1.17 times their covalent radii and 0.7 Å of both atoms' shortest: Hf–O 8.9 per nm² at 2.17 Å, O–Zr 8.9 per nm² at 2.20 Å", "structure": {"cell_A": [[3.593, 0.0, 0.0], [-1.796, 3.111, 0.0], [0.0, 0.0, 53.76]], "symbols": "O Zr O O Zr O O Zr O O Zr O O Zr O O Zr O O Zr O O Hf O O Hf O O Hf O O Hf O O Hf O O Hf O O Hf O", "substrate_atoms": 21, "positions_from_the_learned_potential_A": [[0.0, 2.07, 7.23], [1.79, 3.1, 8.02], [1.8, 1.04, 8.76], [1.8, 3.11, 10.17], [1.79, 1.03, 10.92], [0.0, 2.07, 11.65], [1.8, 1.04, 13.12], [0.0, 2.07, 13.85], [-0.0, 0.0, 14.58], [0.0, 2.07, 16.05], [-0.0, 0.0, 16.78], [1.8, 1.04, 17.52], [-0.0, 0.0, 18.98], [1.8, 1.04, 19.72], [0.0, 2.07, 20.45], [1.8, 1.04, 21.91], [-0.0, 2.07, 22.64], [0.0, 0.0, 23.37], [0.0, 2.08, 24.83], [0.0, 0.0, 25.56], [1.8, 1.04, 26.29], [0.0, 2.09, 46.53], [1.8, 1.04, 45.75], [0.0, 0.01, 45.03], [1.8, 1.05, 43.63], [-0.0, 0.0, 42.9], [0.0, 2.08, 42.19], [-0.0, 0.01, 40.72], [-0.0, 2.08, 40.01], [1.8, 1.05, 39.29], [-0.0, 2.08, 37.84], [1.8, 1.05, 37.12], [-0.0, 0.01, 36.41], [1.8, 1.05, 34.95], [-0.0, 0.01, 34.24], [-0.0, 2.08, 33.52], [0.0, 0.01, 32.07], [-0.01, 2.08, 31.35], [1.8, 1.05, 30.64], [-0.0, 2.08, 29.18], [1.79, 1.04, 28.47], [-0.0, 0.01, 27.75]], "relaxed_positions_A": [[0.0, 2.07, 7.23], [1.79, 3.1, 8.02], [1.8, 1.04, 8.76], [1.8, 3.11, 10.17], [1.79, 1.03, 10.92], [0.0, 2.07, 11.65], [1.8, 1.04, 13.12], [0.0, 2.07, 13.85], [0.0, 0.0, 14.58], [0.0, 2.07, 16.05], [0.0, 0.0, 16.78], [1.8, 1.04, 17.52], [0.0, 0.0, 18.98], [1.8, 1.04, 19.72], [0.0, 2.07, 20.45], [1.8, 1.04, 21.91], [-0.0, 2.07, 22.64], [0.0, 0.0, 23.37], [0.0, 2.08, 24.84], [-0.0, 0.0, 25.57], [1.8, 1.04, 26.3], [0.0, 2.08, 46.55], [1.8, 1.04, 45.77], [0.0, 0.01, 45.05], [1.8, 1.04, 43.65], [-0.0, 0.0, 42.92], [0.0, 2.08, 42.2], [-0.0, 0.01, 40.74], [-0.0, 2.08, 40.02], [1.8, 1.04, 39.31], [-0.0, 2.08, 37.85], [1.8, 1.04, 37.14], [-0.0, 0.01, 36.43], [1.8, 1.04, 34.97], [-0.0, 0.01, 34.26], [-0.0, 2.08, 33.54], [-0.0, 0.01, 32.08], [-0.0, 2.08, 31.36], [1.8, 1.04, 30.65], [0.0, 2.08, 29.19], [1.8, 1.04, 28.48], [0.0, 0.01, 27.76]], "largest_force_eV_per_A": 0.051}, "run_times": ["structure search with the learned potential PET-MAD and D3 (42 atoms): 113 s on 16 vCPUs (AMD EPYC).", "r²SCAN+rVV10 potentials and edges of a bulk crystal in our DFT code, 2 runs (3 atoms): 3 to 7 s each on 16 vCPUs (AMD EPYC, Intel Xeon).", "HSE06 band edges of a bulk crystal in our DFT code, 2 runs (3 atoms): 7 to 8 s each on 16 vCPUs (Intel Xeon).", "r²SCAN+rVV10 relaxation of a slab in our DFT code, 3 runs (21 to 42 atoms): 22 to 56 s each on 16 vCPUs (AMD EPYC).", "r²SCAN+rVV10 single point of a slab in our DFT code, 3 runs (21 to 42 atoms): 14 to 53 s each on 16 vCPUs (AMD EPYC, Intel Xeon)."]}